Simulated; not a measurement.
{"material": "amorphous Si₆₆Al₃₄ oxynitride with 32% N", "family": "silicate, aluminate and oxynitride glasses", "design": {"Al": 34, "Mg": 0, "Sr": 0, "La": 0, "Y": 0, "Sc": 0, "Ta": 0, "Ti": 0, "nitrogen": 32}, "nominal_atomic_percent": {"Si": 25.61, "Al": 13.19, "O": 41.62, "N": 19.59}, "method": "One small cell of this glass, which a learned potential quenched from the melt. r²SCAN in the DFT code relaxed the atoms without spin, in a cell whose volume the potential had set, and HSE06 was run on the result. A gap lies between a cell's highest filled and lowest empty levels at Γ, so tail and defect states count. The formation energy is from the elements' crystals and O₂ and N₂ molecules, with no correction. The quench is many orders of magnitude faster than any real melt's, and the glass has no hydrogen or pores, so a deposited film may be denser or lighter. This composition may crystallise, unmix or lose nitrogen when it is really melted.", "check_against_measurements": "None of these values has been checked against measurements.", "atoms_in_the_cell": {"Al": 10, "N": 16, "O": 33, "Si": 21}, "shows_crystalline_order": false, "formation_energy_ev_per_atom": -2.275, "r2scan_gap_ev": 3.299, "hse06_gap_ev": 4.245, "relaxation": {"converged": true, "steps": 6, "energy_change_ev": -0.089, "largest_force_left_ev_per_angstrom": 0.037}, "structure_from_the_learned_potential": {"cubic_cell_side_angstrom": 9.984, "positions_angstrom": {"Al": [[0.56, 4.307, 9.138], [2.105, 0.726, 3.213], [7.851, 9.203, 8.055], [5.598, 9.086, 0.346], [7.701, 1.411, 0.252], [7.224, 0.457, 2.836], [7.799, 3.673, 7.97], [1.479, 8.87, 7.555], [8.247, 7.151, 9.971], [7.456, 1.533, 5.827]], "N": [[9.24, 1.813, 5.555], [4.0, 0.533, 3.372], [9.573, 3.772, 7.663], [4.708, 4.32, 7.577], [6.313, 8.966, 3.7], [1.348, 9.164, 2.758], [4.799, 8.095, 1.613], [0.55, 3.08, 0.608], [6.681, 2.614, 6.984], [2.268, 6.932, 1.418], [9.431, 7.893, 1.261], [7.292, 5.409, 7.278], [8.902, 9.388, 4.088], [4.213, 1.752, 5.937], [0.637, 6.969, 3.707], [2.398, 3.927, 9.149]], "O": [[7.67, 7.271, 5.542], [7.294, 9.691, 6.305], [2.606, 8.234, 6.402], [0.188, 5.995, 9.65], [2.43, 0.544, 7.651], [3.318, 3.231, 1.63], [1.31, 8.37, 9.182], [1.682, 0.613, 5.07], [8.246, 0.681, 8.815], [6.523, 1.542, 4.219], [8.64, 7.588, 8.097], [3.513, 7.858, 3.824], [4.309, 5.552, 2.431], [4.837, 6.618, 6.166], [1.718, 2.791, 6.361], [2.802, 6.153, 7.783], [0.176, 4.319, 4.928], [7.579, 3.186, 9.787], [6.011, 3.721, 1.712], [0.049, 9.4, 6.67], [8.576, 1.381, 1.851], [6.417, 0.511, 1.169], [9.975, 6.407, 6.328], [7.456, 5.707, 0.557], [2.577, 1.269, 0.209], [8.606, 3.844, 2.225], [2.371, 5.793, 5.267], [4.335, 5.886, 9.822], [4.595, 3.268, 3.823], [0.916, 2.028, 2.978], [4.493, 1.941, 8.593], [4.356, 9.433, 9.16], [6.934, 8.367, 9.46]], "Si": [[7.446, 8.724, 4.902], [5.048, 2.635, 7.236], [3.158, 6.748, 6.32], [0.911, 7.328, 0.379], [2.231, 2.875, 0.469], [9.962, 0.307, 5.317], [5.693, 5.473, 6.891], [0.128, 3.198, 6.164], [4.68, 8.865, 3.159], [4.543, 3.973, 2.367], [0.749, 5.845, 4.982], [2.101, 7.654, 2.999], [7.434, 4.23, 1.136], [8.454, 6.577, 6.814], [3.484, 0.752, 8.978], [3.529, 5.018, 8.669], [9.744, 2.626, 2.011], [2.563, 1.452, 6.236], [3.961, 6.653, 1.249], [9.835, 8.35, 2.878], [4.819, 1.725, 4.286]]}}, "structure_relaxed_by_dft": {"cubic_cell_side_angstrom": 9.984, "positions_angstrom": {"Al": [[0.543, 4.318, 9.144], [2.105, 0.736, 3.187], [7.837, 9.183, 8.07], [5.612, 9.072, 0.342], [7.736, 1.379, 0.254], [7.256, 0.451, 2.838], [7.792, 3.655, 7.987], [1.479, 8.866, 7.562], [8.26, 7.114, 0.001], [7.449, 1.519, 5.838]], "N": [[9.236, 1.81, 5.578], [4.01, 0.533, 3.35], [9.558, 3.771, 7.668], [4.7, 4.344, 7.574], [6.316, 8.949, 3.691], [1.354, 9.173, 2.734], [4.783, 8.106, 1.597], [0.549, 3.079, 0.606], [6.675, 2.609, 6.987], [2.253, 6.92, 1.431], [9.42, 7.895, 1.271], [7.293, 5.405, 7.272], [8.887, 9.403, 4.075], [4.21, 1.777, 5.923], [0.639, 6.993, 3.735], [2.378, 3.952, 9.141]], "O": [[7.687, 7.255, 5.514], [7.294, 9.677, 6.3], [2.608, 8.243, 6.405], [0.144, 6.009, 9.671], [2.44, 0.545, 7.652], [3.309, 3.268, 1.614], [1.311, 8.35, 9.185], [1.684, 0.609, 5.066], [8.233, 0.678, 8.785], [6.517, 1.534, 4.231], [8.628, 7.575, 8.069], [3.511, 7.859, 3.818], [4.34, 5.564, 2.435], [4.831, 6.648, 6.201], [1.714, 2.785, 6.393], [2.786, 6.175, 7.799], [0.196, 4.309, 4.929], [7.593, 3.162, 9.796], [6.003, 3.702, 1.701], [0.064, 9.383, 6.649], [8.599, 1.369, 1.858], [6.456, 0.477, 1.17], [9.983, 6.377, 6.326], [7.443, 5.678, 0.549], [2.591, 1.281, 0.212], [8.609, 3.838, 2.23], [2.38, 5.793, 5.276], [4.324, 5.896, 9.825], [4.593, 3.271, 3.815], [0.92, 2.041, 2.988], [4.476, 1.973, 8.571], [4.38, 9.458, 9.158], [6.943, 8.341, 9.463]], "Si": [[7.437, 8.713, 4.897], [5.041, 2.667, 7.224], [3.145, 6.757, 6.335], [0.9, 7.324, 0.396], [2.23, 2.887, 0.452], [9.962, 0.311, 5.315], [5.694, 5.508, 6.926], [0.129, 3.203, 6.178], [4.675, 8.856, 3.142], [4.545, 3.978, 2.358], [0.762, 5.84, 4.976], [2.093, 7.659, 3.012], [7.435, 4.208, 1.143], [8.464, 6.573, 6.791], [3.497, 0.762, 8.976], [3.515, 5.035, 8.673], [9.753, 2.628, 2.009], [2.56, 1.451, 6.232], [3.949, 6.652, 1.256], [9.834, 8.377, 2.875], [4.817, 1.726, 4.275]]}}, "run_times": ["a learned potential's quench at 7 K/ps in LAMMPS, 4 melts to a run, 4 runs (400 to 402 atoms): 5,025 to 5,134 s each on 4 vCPUs (AMD EPYC).", "a learned potential's quench of 6 small cells in LAMMPS (80 atoms): 228 s on 4 vCPUs (AMD EPYC).", "r²SCAN relaxation, 6 runs (77 to 80 atoms): 15 to 81 s each on 16 vCPUs (AMD EPYC, Intel Xeon).", "r²SCAN single point, 6 runs (77 to 80 atoms): 7 to 23 s each on 16 vCPUs (AMD EPYC, Intel Xeon).", "HSE06 single point, 6 runs (77 to 80 atoms): 21 to 90 s each on 16 vCPUs (AMD EPYC, Intel Xeon)."]}